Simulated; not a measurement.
{"formula": "Mn2Ta9S6", "space_group": "P-62m", "property": "orbital make-up of the electronic states", "method": {"name": "r²SCAN, with Löwdin's projections of the states", "program": "our DFT code", "known_error": "In our tests on 61 crystals, our DFT code and VASP agreed within 0.05 eV on a centre and 1 point on a share nine times in ten, but another choice of orbitals often changes a share by 10 to 60% of itself, and typically moves a centre by 0.1 eV, or by 0.3 for an early metal's d and 0.7 for a metal's p."}, "notes": ["Our DFT code projects the states on free atoms' orbitals, made orthogonal by Löwdin's method, and our own script averages over energy, so counts and shares are approximate.", "A shell's centre is the mean energy of the middle 80% of its filled states, over all its element's atoms, and its marks are the means around their 10% and 90% points. Its count includes its share of the bonds, so a formally empty shell has one too.", "Energies are from the Fermi level, and states are counted down to −12 eV, or −17 for Ta 5d and S 3p. A shell may have gaps between its marks, so its centre is a mean and needn't be a level. Weight in a distant band can pull a mark far out, and the centre too.", "Densities of states are of both spins, and are converged to about 5%, except beside narrow peaks and in dips. Those at the Fermi level are averaged over about 0.1 eV, so beside a steep edge they take in its tail.", "The rest of the states lies in shells that aren't named, such as most elements' outer s, or in no orbital, as between the atoms. Most metals' empty p shells aren't projected on, so their neighbours' counts and shares take in part of that weight.", "These states are calculated without spin–orbit coupling, which would split Ta 5d.", "The remaining notes are on the crystal's structure and ground state.", "r²SCAN can give a metal moments that are too large, or that the real one lacks, and can choose the wrong order."], "structure": {"cell": {"a": 10.389, "c": 3.277}, "sites": [["Mn", "2c", "1/3", "2/3", 0], ["Ta", "3f", 0.4597, 0, 0], ["Ta", "6k", 0.1986, 0.7367, 0.5], ["S", "3f", 0.7067, 0, 0], ["S", "3g", 0.2779, 0, 0.5]], "relaxed_in": "r²SCAN", "starting_structure": "a guess, made by putting other elements into another crystal's structure, and relaxing or resizing it with learned potentials"}, "values": {"filled_shells": {"Mn 3d": {"electrons_per_atom": 5.9, "centre_eV": -2.14, "lower_mark_eV": -3.5, "upper_mark_eV": -0.6}, "Ta 5d": {"electrons_per_atom": 4.0, "centre_eV": -3.03, "lower_mark_eV": -7.2, "upper_mark_eV": -0.8}, "S 3p": {"electrons_per_atom": 4.4, "centre_eV": -5.12, "lower_mark_eV": -7.1, "upper_mark_eV": -2.3}}, "states_at_the_fermi_level_per_eV_per_atom": 0.52, "mean_states_per_eV_per_atom_in_ranges_from_the_fermi_level": {"−1.5 to 0 eV": 0.53, "−0.3 to 0 eV": 0.48, "0 to 0.3 eV": 0.47, "0 to 1.5 eV": 0.51}, "shares_at_the_fermi_level_percent": {"Ta 5d": 70, "Mn 3d": 20, "S 3p": 5, "the rest": 5}, "states_at_the_fermi_level_per_eV_per_atom_of_its_element": {"Mn 3d": 0.89, "Ta 5d": 0.69, "S 3p": 0.079}}, "ground_state": {"method": "r²SCAN", "program": "our DFT code", "energy_above_hull_meV_per_atom": 35, "magnetic_order": "antiferromagnetic"}, "notes_on_the_results": {"notes": ["Within 1.5 eV of the Fermi level the density of states, per eV and atom and averaged over about 0.1 eV, is highest (0.87) at the lower end of that range. Within 1.5 eV of the Fermi level it is lowest (0.26) at +0.50 eV."]}, "run_times": {"this_property": ["Our DFT code, r²SCAN single point with density of states, 2 runs (34 atoms, 560-point k-mesh for the density of states, spin-polarised): 19 min (132 k-points) and 28 min (288 k-points) on 16 vCPUs (AMD EPYC)."]}}